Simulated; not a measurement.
{"material": "P-6m2 WN(0001) on R-3m LiCoO₂(0001)", "family": "metals on semiconductors and insulators", "design": {"substrate": "LiCoO2", "film": "WN", "fit": 1}, "method": "One abrupt interface between two stoichiometric slabs in vacuum, at 0 K, with the film strained to the substrate. Indices are on the axes of each space group's standard setting. Each crystal was relaxed beforehand in r²SCAN+rVV10 in VASP. The learned potential PET-MAD ranked its faces and endings, and with D3 chose the arrangement, and but for magnetic metals and some other magnets set the film's thinning and inner displacements and each slab's far face, which DFT holds as they are. r²SCAN+rVV10 in our DFT code (PAW, 480 eV, dipole correction) relaxed up to 6 Å on each side of the interface, and the same atoms of each slab alone, for up to three pairs of endings. The values are those of the pair with the highest work of separation less the cost of its two cuts, which is the potential's less what the bare slabs gain in DFT. Band edges are those of the unstrained bulk crystals in HSE06, plus any spin–orbit shift from r²SCAN in VASP, lined up by the atoms' potentials in each slab's middle, and followed to the interface along any field there.", "check_against_measurements": {"summary": "The barriers were compared with published measurements on 249 pairs, whatever face was measured and with a pair's two barriers related by its measured gap, and were 0.45 eV off for electrons and 0.53 for holes (root mean square), with the largest misses on wide gaps. Their differences between two substrates under one metal beat predicting none, though for electrons only narrowly without the gaps of over 5 eV, but those between two metals on one substrate didn't: they were 0.44 eV off against 0.38, though 70% of those measured at 0.2 eV or more had the right sign. The works were compared with those of 62 pairs, mostly from liquid drops on ceramics or glass and then raised by 28% (the median by which the solid metals' calculated surface energies exceed their liquids' measured surface tensions), and were 0.76 J/m² too high on average, most of all on nitrides, SiC and diamond, and their differences were worse than predicting none (1.04 against 0.54 J/m²). The dipole is unchecked. Where two metals' barriers were calculated to differ by 0.65 eV or more, the measured difference was typically a third of that, so a ranking of metals is the calculation's, and may not hold in real contacts. The 25 electron barriers that were calculated at 0.6 eV or less, with 1.5 eV or more for holes, were 0.5 eV too low on average. About a fifth of the library was added after this comparison: most of its magnets, ordered alloys and semimetals, every crystal of over 24 atoms, and those with Pr, Nd or a noble gas. Eleven electron barriers with those metals, seven of them Cr's, were then 0.77 eV off, or 0.43 without Cr on BN, which was 2.2 eV too low. Three more were stopped unfinished.", "properties": {"electron barrier": {"bar": "missed, with an error in a change of substrate of 0.63 eV, against a bar of 0.40 and 1.31 for predicting no change", "least_change_taken_as_resolved": "0.65 eV"}, "hole barrier": {"bar": "missed, with an error in a change of substrate of 0.80 eV, against a bar of 0.40 and 1.71 for predicting no change", "least_change_taken_as_resolved": "0.8 eV"}}, "failed": {"a barrier's change between two metals on one substrate": "an error of 0.44 eV, against a bar of 0.40 and 0.38 for predicting no change", "work of separation": "an error in a change of 1.04 J/m², against a bar of 0.45 and 0.54 for predicting no change"}}, "known_limit": "Against measurements of liquid metals on crystals with a gap, this method's works of separation did worse than predicting no change. They are those of ideal, clean faces, and can be many times the measured ones, above all on diamond, SiC and nitrides. Our DFT code often warns that a k-mesh, which is shifted off Γ, lacks the crystal's symmetry. For 107 bulk crystals with that warning, the HSE06 gaps were within 0.1 eV of VASP's. Its effect on the slabs is untested.", "warnings": ["LiCoO₂ is taken to have no magnetic order, and so has no spin here, whether or not r²SCAN would give it a moment.", "Nothing tests how far the two crystals would react in time, or whether this interface could be grown. Other faces, endings or oxygen contents can give very different values."], "caution": "Some of these results are doubtful; see the notes after them.", "substrate": {"formula": "LiCoO2", "space_group": "R-3m", "lattice_lengths_A": [2.803, 2.803, 13.86], "face": "(0001)", "cells_in_the_ending": 2, "outer_planes_before_relaxing": "Li, O₂ at 1.3 Å, Co₂ at 2.3 Å", "on_the_relaxed_bare_face": "each element's outermost atom lies at a depth of 0.0 Å for Li, 0.9 Å for O and 1.9 Å for Co", "hse06_gap_eV": 4.25, "r2scan_rvv10_gap_without_spin_orbit_coupling_eV": 1.92, "spin_orbit_coupling_included": false, "bare_ionisation_energy_eV": 4.04, "bare_electron_affinity_eV": -0.22}, "film": {"formula": "WN", "space_group": "P-6m2", "lattice_lengths_A": [2.845, 2.845, 2.888], "face": "(0001)", "cells_in_the_ending": 1, "outer_planes_before_relaxing": "N, W at 1.4 Å, N at 2.9 Å", "on_the_relaxed_bare_face": "each element's outermost atom lies at a depth of 0.0 Å for N and 1.1 Å for W", "note": "The lattice lengths are the unstrained crystal's, and the bare levels the strained film's.", "bare_work_function_eV": 7.24}, "fit": "2 cells of WN(0001) on 2 of LiCoO₂(0001), with [1-210] along [11-20], in 13.6 Å² and 48 atoms; the film is strained by −1.5% and −1.5% in the plane and +1.3% along its normal", "values": {"electron_barrier_eV": 2.52, "hole_barrier_eV": 1.73, "work_of_separation_J_per_m2": 1.78, "shortest_distance_across_A": 2.19, "interface_dipole_eV": 4.94}, "standard_errors": {}, "definitions": {"electron_barrier_eV": "The substrate's conduction edge less the Fermi level.", "hole_barrier_eV": "The Fermi level less the substrate's valence edge.", "work_of_separation_J_per_m2": "The energy to part the interface into two relaxed slabs, with the film still strained.", "shortest_distance_across_A": "The shortest distance between an atom of the substrate and one of the film.", "interface_dipole_eV": "How far joining raises the film's levels against the substrate's, from where a common vacuum level puts them."}, "search": ["the learned potential PET-MAD, with D3's dispersion, relaxed 32 placings of 2 pairs of endings, and has a work of separation of 2.00 J/m² for this one", "LiCoO₂(0001) is made neutral by a partly filled outer plane, and ends, before relaxing and in 2 cells of its face, in Li, O₂ at 1.3 Å, Co₂ at 2.3 Å", "WN ends, before relaxing and in one cell of its face, in N, W at 1.4 Å, N at 2.9 Å"], "other_endings": ["in the same DFT with WN ending in W, N at 1.4 Å, W at 2.9 Å, which ranks 0.76 J/m² behind: electron barrier 2.48 eV, hole barrier 1.77 eV, dipole +3.07 eV and work of separation 0.99 J/m², with a bare work function of 5.33 eV for WN and W–Li nearest across (its joined cell's furthest atom, of Li, moved 0.23 Å)"], "bonding": "shortest distance across 2.19 Å (N–Li, the film's atom first); contacts within 1.17 times their covalent radii and 0.7 Å of both atoms' shortest: N–Li 22.0 per nm² at 2.19–2.21 Å", "structure": {"cell_A": [[-1.402, 2.428, 0.0], [-4.205, -2.428, 0.0], [0.0, 0.0, 43.2]], "symbols": "Li O O Co Co O O Li Li O O Co Co O O Li Li O O Co Co O O Li Li O O Co Co O O Li W N W N W N W N W N W N W N W N", "substrate_atoms": 32, "positions_from_the_learned_potential_A": [[-4.25, 0.78, 6.86], [-5.59, 0.01, 7.8], [-2.82, -0.01, 7.74], [-2.79, 1.62, 8.76], [-4.21, -0.81, 8.81], [-4.19, 0.82, 9.81], [-1.42, 0.8, 9.79], [-2.8, -0.0, 11.1], [-5.6, 0.0, 11.1], [-4.2, -0.81, 12.41], [-1.4, -0.81, 12.41], [-1.4, 0.81, 13.43], [-2.8, -1.62, 13.43], [-2.8, 0.0, 14.45], [-4.2, -2.43, 14.45], [-1.4, -0.81, 15.74], [-4.2, -0.81, 15.74], [-2.8, -1.62, 17.03], [-1.4, 0.81, 17.03], [-4.2, -2.43, 18.05], [-2.8, 0.0, 18.05], [-1.4, -0.81, 19.07], [-4.2, -0.81, 19.07], [-1.39, 0.81, 20.42], [-2.8, -1.62, 20.43], [-2.82, -0.01, 21.66], [-5.59, 0.01, 21.68], [-4.21, -0.81, 22.74], [-2.8, 1.62, 22.69], [-1.43, 0.79, 23.65], [-4.17, 0.82, 23.69], [-2.76, 0.01, 25.0], [-4.16, 0.82, 36.34], [-2.76, 1.63, 34.91], [-4.16, 0.82, 33.51], [-2.77, 1.62, 32.05], [-4.16, 0.82, 30.61], [-2.76, 1.63, 29.17], [-4.17, 0.81, 27.72], [-2.77, 1.62, 26.48], [-1.36, 0.82, 36.34], [-4.16, -0.8, 34.91], [-1.36, 0.82, 33.51], [-4.17, -0.8, 32.05], [-1.37, 0.81, 30.6], [-4.17, -0.8, 29.2], [-1.35, 0.82, 27.67], [-4.15, -0.79, 26.52]], "relaxed_positions_A": [[-4.25, 0.78, 6.86], [-5.59, 0.01, 7.8], [-2.82, -0.01, 7.74], [-2.79, 1.62, 8.76], [-4.21, -0.81, 8.81], [-4.19, 0.82, 9.81], [-1.42, 0.8, 9.79], [-2.8, -0.0, 11.1], [-5.6, 0.0, 11.1], [-4.2, -0.81, 12.41], [-1.4, -0.81, 12.41], [-1.4, 0.81, 13.43], [-2.8, -1.62, 13.43], [-2.8, 0.0, 14.45], [-4.2, -2.43, 14.45], [-1.4, -0.81, 15.74], [-4.2, -0.81, 15.74], [-2.8, -1.62, 17.03], [-1.4, 0.81, 17.03], [-4.2, -2.43, 18.05], [-2.8, 0.0, 18.05], [-1.4, -0.81, 19.07], [-4.2, -0.81, 19.07], [-1.4, 0.81, 20.38], [-2.8, -1.62, 20.38], [-2.81, -0.01, 21.65], [-5.59, 0.01, 21.67], [-4.2, -0.81, 22.72], [-2.79, 1.62, 22.68], [-1.41, 0.8, 23.62], [-4.17, 0.83, 23.67], [-2.77, 0.01, 24.97], [-4.18, 0.82, 36.29], [-2.78, 1.62, 34.86], [-4.18, 0.82, 33.46], [-2.78, 1.62, 32.0], [-4.17, 0.81, 30.57], [-2.76, 1.63, 29.14], [-4.18, 0.81, 27.69], [-2.78, 1.62, 26.46], [-1.37, 0.82, 36.29], [-4.18, -0.81, 34.86], [-1.37, 0.82, 33.46], [-4.18, -0.81, 32.0], [-1.38, 0.81, 30.56], [-4.17, -0.8, 29.16], [-1.37, 0.82, 27.65], [-4.16, -0.8, 26.49]], "largest_force_eV_per_A": 0.042}, "notes_on_the_results": {"warnings": ["LiCoO₂'s bare levels, and so the dipole, are those of its partly filled plane, and may be far from a real surface's. So may the line-up, where the crystals hardly bond."]}, "run_times": ["structure search with the learned potential PET-MAD and D3 (48 atoms): 105 s on 16 vCPUs (Intel Xeon).", "r²SCAN+rVV10 potentials and edges of a bulk crystal in our DFT code (4 atoms): 6 s on 16 vCPUs (AMD EPYC).", "HSE06 band edges of a bulk crystal in our DFT code (4 atoms): 6 s on 16 vCPUs (AMD EPYC).", "r²SCAN+rVV10 relaxation of a slab in our DFT code, 5 runs (16 to 48 atoms): 26 to 132 s each on 16 vCPUs (Intel Xeon).", "r²SCAN+rVV10 single point of a slab in our DFT code, 5 runs (16 to 48 atoms): 21 to 149 s each on 16 vCPUs (Intel Xeon)."]}